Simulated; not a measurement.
{"series": "Adsorption of CH4 on hydroxylated HfO₂, beyond DFT", "what_changes": "its form and face", "about": "These values are gathered from the members' own records, and the series may have further members that aren't given here. A pair of members is compared in the methods that have both. The methods disagree on it if two put it in opposite orders, each by more than any stated margin, and it's otherwise too close to tell if one is within that margin. Signs are counted likewise. A percentage is null where the mean size is within the margin. Agreement between methods doesn't show that they're right.", "quantities": [{"quantity": "adsorption energy, in eV", "methods_and_checks": ["Plane-wave PAW DFT, with one adsorbate in a periodic slab's cell. A learned potential proposed the poses, r²SCAN+rVV10 relaxed the best, and the other functionals took its lowest structure, which they relaxed again on metals and left as it was elsewhere, so another form may be lower in them. Each value is for the lowest structure found in which the adsorbate stays whole, counted from the clean slab and the free adsorbate, and is negative for binding. A member that reacted in every start, or in effect in its lowest structure, is missing. Reactions weren't searched for and no barrier was calculated, so a member with no remark on a lower product may be only metastable too. Members can also differ in their cell, as each one's coverage shows, and unlike surfaces in their slab's thickness and in how fully they're ended. The methods beyond DFT are single points on r²SCAN+rVV10's structures. The RPA takes the whole slab and PBEsol's orbitals, and rSE adds renormalised single excitations. A CCSD(T)-corrected value is RPA+rSE's on the slab, or failing that r²SCAN+rVV10's, plus CCSD(T)'s difference from it on a capped cluster."], "members": [{"member": "hydroxylated monoclinic HfO₂(-111), with 2.3 terminal OH and 2.3 bridging OH per nm²", "note": "0.8 per nm²; C partly bonded to the surface's Hf at 3.14 Å; in r²SCAN+rVV10 its class is unchecked against measurements; in RPA+rSE its class is unchecked against measurements", "RPA+rSE": -0.27, "RPA": -0.19, "r²SCAN+rVV10": -0.3, "rev-vdW-DF2": -0.21, "RPBE-D3": -0.25, "HSE06-D3": -0.31, "ωB97M-V": -0.31}, {"member": "amorphous HfO₂ with 6.7 OH per nm²", "note": "0.8 per nm²; no bond to the surface, reaching below the outermost atoms; in r²SCAN+rVV10 its class is unchecked against measurements; in RPA+rSE its class is unchecked against measurements", "RPA+rSE": -0.27, "RPA": -0.19, "r²SCAN+rVV10": -0.29, "rev-vdW-DF2": -0.24, "RPBE-D3": -0.33, "HSE06-D3": -0.34, "ωB97M-V": -0.32}], "agreement": {"margin": 0.05, "all methods": {"on_each_member's_sign": {"agree": 2, "disagree": 0}, "on_each_pair's_order": {"agree": 0, "disagree": 0, "too_close_to_tell": 1}}, "RPA against RPA+rSE": {"on_each_member's_sign": {"agree": 2, "disagree": 0}, "on_each_pair's_order": {"agree": 0, "disagree": 0, "too_close_to_tell": 1}, "mean_difference": 0.08, "mean_absolute_difference_as_percent_of_the_mean_size": 29.6, "mean_absolute_difference_in_changes_between_members_as_percent_of_their_mean_size": null}, "r²SCAN+rVV10 against RPA+rSE": {"on_each_member's_sign": {"agree": 2, "disagree": 0}, "on_each_pair's_order": {"agree": 0, "disagree": 0, "too_close_to_tell": 1}, "mean_difference": -0.025, "mean_absolute_difference_as_percent_of_the_mean_size": 9.3, "mean_absolute_difference_in_changes_between_members_as_percent_of_their_mean_size": null}, "rev-vdW-DF2 against RPA+rSE": {"on_each_member's_sign": {"agree": 2, "disagree": 0}, "on_each_pair's_order": {"agree": 0, "disagree": 0, "too_close_to_tell": 1}, "mean_difference": 0.045, "mean_absolute_difference_as_percent_of_the_mean_size": 16.7, "mean_absolute_difference_in_changes_between_members_as_percent_of_their_mean_size": null}, "RPBE-D3 against RPA+rSE": {"on_each_member's_sign": {"agree": 2, "disagree": 0}, "on_each_pair's_order": {"agree": 0, "disagree": 0, "too_close_to_tell": 1}, "mean_difference": -0.02, "mean_absolute_difference_as_percent_of_the_mean_size": 14.8, "mean_absolute_difference_in_changes_between_members_as_percent_of_their_mean_size": null}, "HSE06-D3 against RPA+rSE": {"on_each_member's_sign": {"agree": 2, "disagree": 0}, "on_each_pair's_order": {"agree": 0, "disagree": 0, "too_close_to_tell": 1}, "mean_difference": -0.055, "mean_absolute_difference_as_percent_of_the_mean_size": 20.4, "mean_absolute_difference_in_changes_between_members_as_percent_of_their_mean_size": null}, "ωB97M-V against RPA+rSE": {"on_each_member's_sign": {"agree": 2, "disagree": 0}, "on_each_pair's_order": {"agree": 0, "disagree": 0, "too_close_to_tell": 1}, "mean_difference": -0.045, "mean_absolute_difference_as_percent_of_the_mean_size": 16.7, "mean_absolute_difference_in_changes_between_members_as_percent_of_their_mean_size": null}}}]}